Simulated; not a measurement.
{"material": "Pnma LaScO₃(100) on Amm2 BaTiO₃(010)", "family": "junctions of semiconductors and insulators", "design": {"substrate": "BaTiO3 Amm2", "film": "LaScO3", "fit": 1}, "method": "One abrupt interface between two stoichiometric slabs in vacuum, at 0 K, with the film strained to the substrate. Indices are on the axes of each space group's standard setting. Each crystal was relaxed beforehand in r²SCAN+rVV10 in VASP. The learned potential PET-MAD ranked its faces and endings, and with D3 chose the arrangement, and but for magnetic metals and some other magnets set the film's thinning and inner displacements and each slab's far face, which DFT holds as they are. r²SCAN+rVV10 in our DFT code (PAW, 480 eV, dipole correction) relaxed up to 6 Å on each side of the interface, and the same atoms of each slab alone, for up to three pairs of endings. The values are those of the pair with the highest work of separation less the cost of its two cuts, which is the potential's less what the bare slabs gain in DFT. Band edges are those of the unstrained bulk crystals in HSE06, plus any spin–orbit shift from r²SCAN in VASP, lined up by the atoms' potentials in each slab's middle, and followed to the interface along any field there.", "check_against_measurements": {"summary": "The valence offsets were compared with published measurements on 103 pairs, whatever face was measured, and the conduction offsets on 40, many of them derived from measured gaps. They were 0.91 and 0.93 eV off (root mean square). Half of the valence offsets were within 0.38 eV, but 19 missed by over 1 eV, and the worst by 3.9 eV. Sorted afterwards, those with a face that is said to be made neutral by a partly filled plane, or with a warning of a field, did no better than predicting no change, and those with a gap of over 6 eV were about 1.2 eV off. The work and the dipole are unchecked. About a fifth of the library was added after this comparison: most of its magnets, ordered alloys and semimetals, every crystal of over 24 atoms, and those with Pr, Nd or a noble gas.", "properties": {"valence offset": {"bar": "missed, with a mean error in a change of 0.92 eV, against a bar of 0.35 and 1.76 for predicting no change", "least_change_taken_as_resolved": "0.95 eV"}, "conduction offset": {"bar": "missed, with a mean error in a change of 0.70 eV, against a bar of 0.35 and 1.42 for predicting no change", "least_change_taken_as_resolved": "0.95 eV"}}}, "warnings": ["Nothing tests how far the two crystals would react in time, or whether this interface could be grown. Other faces, endings or oxygen contents can give very different values."], "caution": "Some of these results are doubtful; see the notes after them.", "substrate": {"formula": "BaTiO3", "space_group": "Amm2", "lattice_lengths_A": [3.972, 5.668, 5.683], "face": "(010)", "cells_in_the_ending": 1, "outer_planes_before_relaxing": "O, BaTiO at 1.4 Å, O₂ at 2.8 Å (the cut goes through a plane of O₂, and leaves it partly filled, with O)", "on_the_relaxed_bare_face": "each element's outermost atom lies at a depth of 0.0 Å for O, 1.1 Å for Ba and 1.2 Å for Ti", "hse06_gap_eV": 3.52, "r2scan_rvv10_gap_without_spin_orbit_coupling_eV": 2.44, "spin_orbit_coupling_included": true, "bare_ionisation_energy_eV": 7.0, "bare_electron_affinity_eV": 3.48}, "film": {"formula": "LaScO3", "space_group": "Pnma", "lattice_lengths_A": [5.786, 8.083, 5.672], "face": "(100)", "cells_in_the_ending": 1, "outer_planes_before_relaxing": "O₂, LaSc₂O at 1.1 Å, LaO at 1.4 Å, O₂ at 2.4 Å", "on_the_relaxed_bare_face": "each element's outermost atom lies at a depth of 0.0 Å for O, 0.7 Å for La and 0.9 Å for Sc", "note": "The lattice lengths are the unstrained crystal's, and the bare levels the strained film's.", "hse06_gap_eV": 5.84, "r2scan_rvv10_gap_without_spin_orbit_coupling_eV": 4.51, "spin_orbit_coupling_included": true, "bare_ionisation_energy_eV": 7.02, "bare_electron_affinity_eV": 1.18}, "fit": "1 cell of LaScO₃(100) on 2 of BaTiO₃(010), with [001] along [001], in 45.1 Å² and 140 atoms; the film is strained by +0.2% and −1.7% in the plane and +0.7% along its normal", "values": {"valence_offset_eV": -0.07, "conduction_offset_eV": 2.26, "work_of_separation_J_per_m2": 2.75, "shortest_distance_across_A": 2.02, "interface_dipole_eV": -0.04, "alignment": "between types I and II, as the two valence edges are nearly level"}, "standard_errors": {}, "definitions": {"valence_offset_eV": "The film's valence edge less the substrate's.", "conduction_offset_eV": "The film's conduction edge less the substrate's.", "work_of_separation_J_per_m2": "The energy to part the interface into two relaxed slabs, with the film still strained.", "shortest_distance_across_A": "The shortest distance between an atom of the substrate and one of the film.", "interface_dipole_eV": "How far joining raises the film's levels against the substrate's, from where a common vacuum level puts them."}, "search": ["the learned potential PET-MAD, with D3's dispersion, relaxed 32 placings, and has a work of separation of 2.88 J/m² for this one", "BaTiO₃ ends, before relaxing and in one cell of its face, in O, BaTiO at 1.4 Å, O₂ at 2.8 Å (the cut goes through a plane of O₂, and leaves it partly filled, with O)", "LaScO₃ ends, before relaxing and in one cell of its face, in O₂, LaSc₂O at 1.1 Å, LaO at 1.4 Å, O₂ at 2.4 Å"], "other_endings": [], "bonding": "shortest distance across 2.02 Å (O–Ti, the film's atom first); contacts within 1.17 times their covalent radii and 0.7 Å of both atoms' shortest: O–Ti 4.4 per nm² at 2.02–2.03 Å, Sc–O 4.4 per nm² at 2.11–2.12 Å, La–O 8.9 per nm² at 2.61–2.91 Å, O–Ba 4.4 per nm² at 2.89–3.06 Å", "structure": {"cell_A": [[0.0, 5.683, 0.0], [-7.943, 0.0, 0.0], [0.0, 0.0, 53.76]], "symbols": "O Ba Ti O O O Ba Ti O O O Ba Ti O O O Ba Ti O O O Ba Ti O O O Ba Ti O O O Ba Ti O O O Ba Ti O O O Ba Ti O O O Ba Ti O O O Ba Ti O O O Ba Ti O O O Ba Ti O O O Ba Ti O O O O La O Sc Sc O La O O O O La O Sc Sc O La O O O O La O Sc Sc O La O O O O La O Sc Sc O La O O O O La O Sc Sc O La O O O O La O Sc Sc O La O O O O La O Sc Sc O La O O", "substrate_atoms": 70, "positions_from_the_learned_potential_A": [[-1.99, 1.42, 7.24], [-3.97, 0.01, 8.29], [-1.98, 2.63, 8.48], [-3.98, 3.01, 8.39], [-1.99, 1.51, 9.9], [-1.99, 4.43, 9.78], [-3.97, 2.85, 11.28], [-1.98, 5.6, 11.22], [-3.97, 0.06, 11.23], [-1.99, 4.35, 12.64], [-1.99, 1.51, 12.69], [-3.97, 0.01, 14.08], [-1.99, 2.78, 14.08], [-3.97, 2.92, 14.08], [-1.99, 1.51, 15.48], [-1.99, 4.35, 15.52], [-3.97, 2.85, 16.92], [-1.99, 5.62, 16.92], [-3.97, 0.08, 16.92], [-1.99, 4.35, 18.31], [-1.99, 1.51, 18.36], [-3.97, 0.01, 19.75], [-1.99, 2.78, 19.75], [-3.97, 2.92, 19.75], [-1.98, 1.52, 21.14], [-1.98, 4.37, 21.22], [-3.98, 2.86, 22.58], [-2.04, 5.65, 22.58], [-3.94, 0.1, 22.59], [-2.02, 4.38, 24.01], [-1.95, 1.53, 24.01], [-3.98, 0.03, 25.42], [-2.03, 2.83, 25.42], [-3.96, 2.79, 25.47], [-1.77, 1.52, 26.74], [-5.96, 1.42, 7.24], [-7.94, 0.01, 8.29], [-5.95, 2.63, 8.48], [-0.0, 3.01, 8.39], [-5.96, 1.51, 9.9], [-5.96, 4.43, 9.78], [-7.94, 2.85, 11.28], [-5.95, 5.6, 11.22], [-0.0, 0.06, 11.23], [-5.96, 4.35, 12.64], [-5.96, 1.51, 12.69], [0.0, 0.01, 14.08], [-5.96, 2.78, 14.08], [0.0, 2.92, 14.08], [-5.96, 1.51, 15.48], [-5.96, 4.35, 15.52], [0.0, 2.85, 16.92], [-5.96, 5.62, 16.92], [0.0, 0.08, 16.92], [-5.96, 4.35, 18.31], [-5.96, 1.51, 18.36], [0.0, 0.01, 19.75], [-5.96, 2.78, 19.75], [0.0, 2.92, 19.75], [-5.96, 1.52, 21.14], [-5.94, 4.37, 21.21], [-0.01, 2.87, 22.58], [-6.0, 5.65, 22.58], [-7.91, 0.07, 22.6], [-5.91, 4.39, 24.01], [-5.97, 1.54, 24.01], [-0.01, 0.04, 25.36], [-5.96, 2.83, 25.42], [-7.92, 3.06, 25.47], [-6.15, 1.51, 26.73], [-6.07, 2.07, 46.52], [-1.86, 2.07, 46.52], [-3.97, 2.85, 45.81], [-7.94, 5.27, 45.93], [-1.88, 0.28, 45.58], [-6.05, 0.28, 45.59], [-3.97, 0.5, 45.52], [-7.94, 3.0, 45.47], [-5.57, 4.16, 44.47], [-2.37, 4.16, 44.47], [-6.35, 1.23, 43.87], [-1.59, 1.23, 43.86], [-3.97, 0.01, 43.03], [-7.94, 3.52, 42.95], [-1.97, 2.97, 42.76], [-5.96, 2.97, 42.75], [-3.97, 2.4, 42.61], [-7.94, 0.16, 42.43], [-5.54, 4.63, 41.56], [-2.4, 4.63, 41.56], [-6.36, 1.79, 41.01], [-1.56, 1.79, 41.01], [-3.96, 3.0, 40.1], [-7.94, 5.22, 40.03], [-1.98, 0.1, 39.83], [-5.95, 0.11, 39.83], [-3.97, 0.68, 39.64], [-7.94, 2.89, 39.56], [-5.54, 4.1, 38.64], [-2.39, 4.1, 38.64], [-6.37, 1.26, 38.11], [-1.57, 1.26, 38.11], [-3.97, 0.05, 37.18], [-7.94, 3.52, 37.11], [-1.98, 2.95, 36.92], [-5.95, 2.95, 36.92], [-3.96, 2.38, 36.72], [-7.94, 0.16, 36.66], [-5.54, 4.63, 35.73], [-2.4, 4.63, 35.73], [-6.36, 1.79, 35.19], [-1.56, 1.79, 35.19], [-3.96, 3.0, 34.27], [-7.94, 5.22, 34.2], [-1.98, 0.1, 34.01], [-5.95, 0.11, 34.01], [-3.97, 0.68, 33.81], [-7.94, 2.89, 33.74], [-5.54, 4.1, 32.82], [-2.39, 4.1, 32.82], [-6.37, 1.27, 32.32], [-1.57, 1.26, 32.33], [-3.97, 0.04, 31.32], [-7.94, 3.5, 31.32], [-2.0, 2.92, 31.11], [-5.94, 2.92, 31.11], [-3.97, 2.35, 30.87], [-7.94, 0.17, 30.89], [-5.54, 4.56, 29.9], [-2.39, 4.56, 29.9], [-6.41, 1.73, 29.49], [-1.52, 1.73, 29.49], [-3.97, 2.95, 28.33], [-7.94, 5.29, 28.4], [-2.01, 0.1, 28.28], [-5.93, 0.1, 28.28], [-3.97, 0.63, 28.26], [-7.94, 2.93, 28.05], [-5.76, 4.14, 26.96], [-2.16, 4.15, 26.96]], "relaxed_positions_A": [[-1.99, 1.42, 7.24], [-3.97, 0.01, 8.29], [-1.98, 2.63, 8.48], [-3.98, 3.01, 8.39], [-1.99, 1.51, 9.9], [-1.99, 4.43, 9.78], [-3.97, 2.85, 11.28], [-1.98, 5.6, 11.22], [-3.97, 0.06, 11.23], [-1.99, 4.35, 12.64], [-1.99, 1.51, 12.69], [-3.97, 0.01, 14.08], [-1.99, 2.78, 14.08], [-3.97, 2.92, 14.08], [-1.99, 1.51, 15.48], [-1.99, 4.35, 15.52], [-3.97, 2.85, 16.92], [-1.99, 5.62, 16.92], [-3.97, 0.08, 16.92], [-1.99, 4.35, 18.31], [-1.99, 1.51, 18.36], [-3.97, 0.01, 19.75], [-1.99, 2.78, 19.75], [-3.97, 2.92, 19.75], [-1.98, 1.52, 21.14], [-1.98, 4.36, 21.2], [-3.98, 2.86, 22.58], [-2.04, 5.65, 22.59], [-3.94, 0.09, 22.58], [-2.02, 4.37, 24.0], [-1.95, 1.51, 23.99], [-3.98, 0.02, 25.42], [-2.04, 2.82, 25.42], [-3.96, 2.78, 25.45], [-1.78, 1.51, 26.73], [-5.96, 1.42, 7.24], [-7.94, 0.01, 8.29], [-5.95, 2.63, 8.48], [-0.0, 3.01, 8.39], [-5.96, 1.51, 9.9], [-5.96, 4.43, 9.78], [-7.94, 2.85, 11.28], [-5.95, 5.6, 11.22], [-0.0, 0.06, 11.23], [-5.96, 4.35, 12.64], [-5.96, 1.51, 12.69], [0.0, 0.01, 14.08], [-5.96, 2.78, 14.08], [0.0, 2.92, 14.08], [-5.96, 1.51, 15.48], [-5.96, 4.35, 15.52], [0.0, 2.85, 16.92], [-5.96, 5.62, 16.92], [0.0, 0.08, 16.92], [-5.96, 4.35, 18.31], [-5.96, 1.51, 18.36], [0.0, 0.01, 19.75], [-5.96, 2.78, 19.75], [0.0, 2.92, 19.75], [-5.96, 1.52, 21.14], [-5.94, 4.36, 21.2], [-0.01, 2.86, 22.58], [-6.0, 5.64, 22.59], [-7.91, 0.06, 22.59], [-5.91, 4.38, 24.0], [-5.97, 1.52, 23.99], [-0.01, 0.03, 25.36], [-5.97, 2.82, 25.42], [-7.92, 3.04, 25.45], [-6.15, 1.5, 26.73], [-6.07, 2.05, 46.54], [-1.86, 2.05, 46.54], [-3.97, 2.83, 45.83], [-7.94, 5.26, 45.95], [-1.89, 0.27, 45.6], [-6.05, 0.27, 45.6], [-3.97, 0.49, 45.53], [-7.94, 2.98, 45.49], [-5.57, 4.14, 44.48], [-2.37, 4.14, 44.48], [-6.35, 1.21, 43.88], [-1.59, 1.21, 43.88], [-3.97, -0.0, 43.05], [-7.94, 3.51, 42.96], [-1.97, 2.96, 42.77], [-5.96, 2.96, 42.77], [-3.97, 2.38, 42.63], [-7.94, 0.14, 42.45], [-5.54, 4.62, 41.58], [-2.4, 4.62, 41.57], [-6.36, 1.78, 41.03], [-1.56, 1.78, 41.03], [-3.97, 2.99, 40.11], [-7.94, 5.21, 40.04], [-1.98, 0.09, 39.85], [-5.95, 0.09, 39.85], [-3.97, 0.66, 39.65], [-7.94, 2.88, 39.58], [-5.54, 4.09, 38.66], [-2.4, 4.09, 38.66], [-6.37, 1.25, 38.12], [-1.57, 1.25, 38.12], [-3.97, 0.03, 37.2], [-7.94, 3.5, 37.13], [-1.98, 2.93, 36.93], [-5.95, 2.93, 36.93], [-3.97, 2.37, 36.74], [-7.94, 0.15, 36.67], [-5.54, 4.62, 35.75], [-2.4, 4.62, 35.75], [-6.36, 1.78, 35.21], [-1.56, 1.78, 35.2], [-3.97, 2.99, 34.29], [-7.94, 5.21, 34.22], [-1.98, 0.09, 34.02], [-5.95, 0.09, 34.02], [-3.97, 0.66, 33.83], [-7.94, 2.88, 33.76], [-5.54, 4.09, 32.83], [-2.4, 4.09, 32.83], [-6.36, 1.25, 32.32], [-1.58, 1.25, 32.32], [-3.97, 0.02, 31.34], [-7.94, 3.49, 31.29], [-2.0, 2.91, 31.13], [-5.94, 2.91, 31.13], [-3.97, 2.35, 30.88], [-7.94, 0.15, 30.89], [-5.55, 4.54, 29.9], [-2.39, 4.54, 29.9], [-6.39, 1.72, 29.48], [-1.54, 1.72, 29.48], [-3.97, 2.93, 28.35], [-7.94, 5.28, 28.39], [-2.01, 0.09, 28.28], [-5.93, 0.09, 28.28], [-3.97, 0.6, 28.25], [-7.94, 2.92, 28.06], [-5.76, 4.14, 26.95], [-2.16, 4.15, 26.94]], "largest_force_eV_per_A": 0.037}, "notes_on_the_results": {"warnings": ["BaTiO₃'s bare levels, and so the dipole, are those of its partly filled plane, and may be far from a real surface's. So may the line-up, where the crystals hardly bond."]}, "run_times": ["structure search with the learned potential PET-MAD and D3 (140 atoms): 282 s on 16 vCPUs (AMD EPYC).", "r²SCAN+rVV10 potentials and edges of a bulk crystal in our DFT code, 2 runs (5 to 20 atoms): 11 to 17 s each on 16 vCPUs (AMD EPYC, Intel Xeon).", "HSE06 band edges of a bulk crystal in our DFT code (5 atoms): 19 s on 16 vCPUs (Intel Xeon).", "HSE06 band edges of a bulk crystal in our DFT code (20 atoms): 10 s on 60 vCPUs (AMD EPYC).", "r²SCAN+rVV10 relaxation of a slab in our DFT code, 3 runs (70 to 140 atoms): 37 to 246 s each on 16 vCPUs (AMD EPYC).", "r²SCAN+rVV10 single point of a slab in our DFT code, 3 runs (70 to 140 atoms): 35 to 134 s each on 16 vCPUs (AMD EPYC)."]}